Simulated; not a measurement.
{"formula": "LaVGe", "space_group": "P4/nmm", "property": "altermagnetism and spin splitting", "method": {"name": "r²SCAN", "program": "dft", "known_error": "Its classing of a given order agreed with a second analysis for all 137 antiferromagnets in our tests, so it is as sure as the calculated order and structure."}, "notes": ["In the calculated order, spins are opposed in all of the V–V pairs at 2.86 Å and in none at 4.05 Å. The real crystal's pattern can be another.", "The remaining notes are on the crystal's structure and ground state.", "r²SCAN can give a metal moments that are too large, or that the real one lacks, and can choose the wrong order.", "r²SCAN's large moments on V made several metals' volumes over 5% too large in our tests."], "caution": "The crystal's structure or ground state is in some doubt; see the notes after the results.", "structure": {"origin_choice": 2, "cell": {"a": 4.048, "c": 8.278}, "sites": [["La", "2c", 0.25, 0.25, 0.3476], ["V", "2a", 0.75, 0.25, 0], ["Ge", "2c", 0.25, 0.25, 0.7968]], "relaxed_in": "r²SCAN", "starting_structure": "a guess, made by putting other elements into a structure that a learned potential had relaxed, and scaling its cell"}, "values": {"is_altermagnet": false, "largest_spin_moment_within_a_sphere_μB": 1.66}, "ground_state": {"method": "r²SCAN", "program": "dft", "energy_above_hull_meV_per_atom": 141, "magnetic_order": "antiferromagnetic"}, "notes_on_the_results": {"notes": ["It isn't an altermagnet, since a translation takes one spin's atoms to the other's, which makes the two spins' bands the same at every k-point. None of the orders that were searched is one.", "The remaining notes are on the crystal's structure and ground state.", "In its magnetic order, a distortion strains the crystal by up to 1.0%, which is averaged out in the structure that is given."]}}